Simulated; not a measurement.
{"material": "amorphous Al₄₅Si₄₂La₁₃ oxynitride with 33% N", "family": "silicate, aluminate and oxynitride glasses", "design": {"Al": 45, "Mg": 0, "Sr": 0, "La": 13, "Y": 0, "Sc": 0, "Ta": 0, "Ti": 0, "nitrogen": 33}, "nominal_atomic_percent": {"Al": 18.23, "Si": 17.02, "La": 5.27, "O": 39.85, "N": 19.63}, "method": "One small cell of this glass, which a learned potential quenched from the melt. r²SCAN in the DFT code relaxed the atoms without spin, in a cell whose volume the potential had set, and HSE06 was run on the result. A gap lies between a cell's highest filled and lowest empty levels at Γ, so tail and defect states count. The formation energy is from the elements' crystals and O₂ and N₂ molecules, with no correction. The quench is many orders of magnitude faster than any real melt's, and the glass has no hydrogen or pores, so a deposited film may be denser or lighter. This composition may crystallise, unmix or lose nitrogen when it is really melted.", "check_against_measurements": "None of these values has been checked against measurements.", "atoms_in_the_cell": {"Al": 15, "La": 5, "N": 16, "O": 32, "Si": 13}, "shows_crystalline_order": false, "formation_energy_ev_per_atom": -2.47, "r2scan_gap_ev": 3.235, "hse06_gap_ev": 4.223, "relaxation": {"converged": true, "steps": 7, "energy_change_ev": -0.11, "largest_force_left_ev_per_angstrom": 0.039}, "structure_from_the_learned_potential": {"cubic_cell_side_angstrom": 10.069, "positions_angstrom": {"Al": [[5.526, 8.849, 2.191], [3.348, 9.787, 7.631], [1.883, 5.182, 1.978], [3.17, 2.061, 9.598], [1.418, 8.891, 6.003], [9.581, 8.972, 0.883], [7.049, 3.709, 5.07], [8.506, 1.273, 8.623], [2.654, 4.001, 7.497], [1.363, 6.947, 3.974], [4.675, 4.631, 0.008], [2.82, 9.092, 0.388], [6.008, 6.632, 4.229], [9.679, 5.181, 6.056], [6.401, 1.1, 0.493]], "La": [[6.021, 9.967, 5.667], [8.716, 5.842, 2.56], [0.965, 6.872, 8.888], [0.051, 2.083, 1.55], [7.079, 7.948, 9.225]], "N": [[4.393, 8.052, 7.254], [6.542, 2.666, 3.63], [4.975, 1.92, 1.443], [8.872, 3.681, 5.321], [4.336, 3.276, 8.736], [8.468, 0.903, 4.482], [6.739, 1.677, 8.869], [0.651, 4.54, 7.498], [1.496, 8.986, 4.063], [2.901, 3.353, 5.675], [4.541, 5.868, 5.202], [4.274, 8.54, 4.589], [0.745, 1.534, 4.537], [3.673, 9.461, 2.011], [9.578, 1.722, 7.141], [3.341, 1.091, 3.821]], "O": [[7.669, 9.01, 7.223], [6.105, 7.268, 2.581], [9.483, 2.661, 9.448], [3.033, 5.727, 7.925], [5.331, 6.101, 9.174], [8.772, 9.97, 9.726], [9.568, 9.692, 2.512], [9.003, 6.727, 7.0], [2.441, 0.445, 6.202], [1.864, 2.58, 8.492], [7.765, 1.479, 1.653], [3.291, 7.6, 9.698], [0.358, 4.242, 1.895], [4.716, 0.983, 7.245], [1.128, 8.902, 0.357], [7.043, 5.242, 4.175], [5.911, 4.364, 1.288], [6.08, 9.402, 0.597], [6.338, 10.016, 3.252], [1.718, 8.707, 7.717], [2.357, 5.358, 3.732], [4.218, 3.811, 3.306], [3.048, 4.87, 0.722], [7.21, 7.743, 5.1], [9.692, 8.92, 5.546], [1.047, 6.749, 2.199], [8.845, 7.37, 0.558], [2.179, 7.199, 5.674], [6.178, 3.069, 6.51], [3.33, 0.297, 9.313], [2.415, 1.77, 1.179], [9.92, 6.24, 4.601]], "Si": [[4.061, 6.872, 8.471], [5.491, 3.275, 2.433], [3.118, 9.408, 3.702], [8.421, 8.011, 6.157], [7.339, 1.25, 3.232], [9.395, 2.085, 5.468], [3.639, 1.194, 2.144], [10.035, 10.013, 4.074], [2.393, 1.763, 5.109], [5.545, 2.347, 7.85], [0.281, 2.971, 8.065], [3.558, 4.573, 4.585], [3.845, 7.331, 5.723]]}}, "structure_relaxed_by_dft": {"cubic_cell_side_angstrom": 10.069, "positions_angstrom": {"Al": [[5.536, 8.853, 2.219], [3.339, 9.801, 7.636], [1.875, 5.166, 1.982], [3.185, 2.07, 9.617], [1.415, 8.902, 6.0], [9.598, 8.935, 0.902], [7.057, 3.721, 5.07], [8.515, 1.237, 8.604], [2.663, 3.993, 7.506], [1.358, 6.937, 3.967], [4.676, 4.635, 0.006], [2.833, 9.084, 0.404], [5.991, 6.663, 4.235], [9.67, 5.185, 6.053], [6.391, 1.099, 0.483]], "La": [[6.028, 9.997, 5.663], [8.716, 5.749, 2.619], [0.972, 6.872, 8.896], [0.035, 2.057, 1.529], [7.104, 7.977, 9.24]], "N": [[4.364, 8.063, 7.254], [6.578, 2.714, 3.597], [4.975, 1.94, 1.436], [8.886, 3.708, 5.258], [4.347, 3.282, 8.72], [8.456, 0.919, 4.48], [6.739, 1.632, 8.85], [0.655, 4.527, 7.476], [1.5, 8.97, 4.043], [2.906, 3.349, 5.681], [4.521, 5.875, 5.208], [4.278, 8.524, 4.568], [0.743, 1.539, 4.529], [3.689, 9.467, 2.019], [9.551, 1.758, 7.121], [3.351, 1.091, 3.834]], "O": [[7.688, 9.044, 7.224], [6.093, 7.263, 2.581], [9.483, 2.646, 9.445], [3.036, 5.725, 7.943], [5.34, 6.114, 9.17], [8.804, 9.942, 9.733], [9.562, 9.675, 2.516], [8.977, 6.734, 7.003], [2.415, 0.453, 6.21], [1.866, 2.584, 8.509], [7.754, 1.453, 1.635], [3.284, 7.584, 9.704], [0.36, 4.21, 1.89], [4.688, 0.989, 7.23], [1.148, 8.881, 0.381], [7.029, 5.282, 4.231], [5.92, 4.383, 1.278], [6.078, 9.398, 0.615], [6.32, 10.049, 3.257], [1.693, 8.733, 7.722], [2.337, 5.336, 3.741], [4.244, 3.843, 3.303], [3.05, 4.841, 0.733], [7.201, 7.782, 5.108], [9.69, 8.921, 5.532], [1.03, 6.721, 2.201], [8.862, 7.345, 0.528], [2.166, 7.21, 5.679], [6.208, 3.004, 6.491], [3.342, 0.292, 9.328], [2.412, 1.761, 1.199], [9.922, 6.246, 4.607]], "Si": [[4.07, 6.873, 8.471], [5.499, 3.295, 2.417], [3.121, 9.41, 3.699], [8.409, 8.027, 6.165], [7.335, 1.269, 3.218], [9.392, 2.109, 5.438], [3.652, 1.19, 2.151], [10.03, 10.01, 4.072], [2.394, 1.766, 5.11], [5.549, 2.33, 7.842], [0.279, 2.967, 8.067], [3.555, 4.572, 4.586], [3.829, 7.341, 5.73]]}}, "run_times": ["a learned potential's quench at 7 K/ps in LAMMPS, 4 melts to a run, 4 runs (400 to 402 atoms): 3,031 to 3,490 s each on 4 vCPUs (Intel Xeon).", "a learned potential's quench of 6 small cells in LAMMPS (79 atoms): 209 s on 4 vCPUs (AMD EPYC).", "r²SCAN relaxation, 6 runs (79 to 81 atoms): 18 to 94 s each on 16 vCPUs (AMD EPYC).", "r²SCAN single point, 6 runs (79 to 81 atoms): 7 to 16 s each on 16 vCPUs (AMD EPYC, Intel Xeon).", "HSE06 single point, 6 runs (79 to 81 atoms): 17 to 24 s each on 16 vCPUs (AMD EPYC, Intel Xeon)."]}